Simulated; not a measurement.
{"material": "P-3m1 BaMg₂As₂(0001) on R-3 SbI₃(0001)", "family": "junctions of semiconductors and insulators", "design": {"substrate": "SbI3", "film": "BaMg2As2", "fit": 1}, "method": "One abrupt interface between two stoichiometric slabs in vacuum, at 0 K, with the film strained to the substrate. Indices are on the axes of each space group's standard setting. Each crystal was relaxed beforehand in r²SCAN+rVV10 in VASP. The learned potential PET-MAD ranked its faces and endings, and with D3 chose the arrangement, and but for magnetic metals and some other magnets set the film's thinning and inner displacements and each slab's far face, which DFT holds as they are. r²SCAN+rVV10 in our DFT code (PAW, 480 eV, dipole correction) relaxed up to 6 Å on each side of the interface, and the same atoms of each slab alone, for up to three pairs of endings. The values are those of the pair with the highest work of separation less the cost of its two cuts, which is the potential's less what the bare slabs gain in DFT. Band edges are those of the unstrained bulk crystals in HSE06, plus any spin–orbit shift from r²SCAN in VASP, lined up by the atoms' potentials in each slab's middle, and followed to the interface along any field there.", "check_against_measurements": {"summary": "The valence offsets were compared with published measurements on 103 pairs, whatever face was measured, and the conduction offsets on 40, many of them derived from measured gaps. They were 0.91 and 0.93 eV off (root mean square). Half of the valence offsets were within 0.38 eV, but 19 missed by over 1 eV, and the worst by 3.9 eV. Sorted afterwards, those with a face that is said to be made neutral by a partly filled plane, or with a warning of a field, did no better than predicting no change, and those with a gap of over 6 eV were about 1.2 eV off. The work and the dipole are unchecked. About a fifth of the library was added after this comparison: most of its magnets, ordered alloys and semimetals, every crystal of over 24 atoms, and those with Pr, Nd or a noble gas.", "properties": {"valence offset": {"bar": "missed, with a mean error in a change of 0.92 eV, against a bar of 0.35 and 1.76 for predicting no change", "least_change_taken_as_resolved": "0.95 eV"}, "conduction offset": {"bar": "missed, with a mean error in a change of 0.70 eV, against a bar of 0.35 and 1.42 for predicting no change", "least_change_taken_as_resolved": "0.95 eV"}}}, "known_limit": "Our DFT code often warns that a k-mesh, which is shifted off Γ, lacks the crystal's symmetry. For 107 bulk crystals with that warning, the HSE06 gaps were within 0.1 eV of VASP's. Its effect on the slabs is untested.", "warnings": ["Nothing tests how far the two crystals would react in time, or whether this interface could be grown. Other faces, endings or oxygen contents can give very different values."], "substrate": {"formula": "SbI3", "space_group": "R-3", "lattice_lengths_A": [7.431, 7.431, 20.74], "face": "(0001)", "cells_in_the_ending": 1, "outer_planes_before_relaxing": "I₃, Sb₂ at 1.8 Å", "on_the_relaxed_bare_face": "each element's outermost atom lies at a depth of 0.0 Å for I and 1.8 Å for Sb", "hse06_gap_eV": 2.19, "r2scan_rvv10_gap_without_spin_orbit_coupling_eV": 2.27, "spin_orbit_coupling_included": true, "bare_ionisation_energy_eV": 6.25, "bare_electron_affinity_eV": 4.06}, "film": {"formula": "BaMg2As2", "space_group": "P-3m1", "lattice_lengths_A": [4.468, 4.468, 7.729], "face": "(0001)", "cells_in_the_ending": 1, "outer_planes_before_relaxing": "Mg, As at 0.8 Å, Ba at 2.9 Å", "on_the_relaxed_bare_face": "each element's outermost atom lies at a depth of 0.0 Å for Mg, 0.6 Å for As and 2.9 Å for Ba", "note": "The lattice lengths are the unstrained crystal's, and the bare levels the strained film's.", "hse06_gap_eV": 1.57, "r2scan_rvv10_gap_without_spin_orbit_coupling_eV": 1.4, "spin_orbit_coupling_included": true, "bare_ionisation_energy_eV": 3.88, "bare_electron_affinity_eV": 2.3}, "fit": "3 cells of BaMg₂As₂(0001) on 1 of SbI₃(0001), with [1-100] along [1-210], in 47.8 Å² and 69 atoms; the film is strained by −4.0% and −4.0% in the plane and +2.5% along its normal", "values": {"valence_offset_eV": 2.12, "conduction_offset_eV": 1.51, "work_of_separation_J_per_m2": 0.36, "shortest_distance_across_A": 3.0, "interface_dipole_eV": -0.25, "alignment": "staggered (type II), with the lower conduction edge in SbI₃ and the higher valence edge in BaMg₂As₂"}, "standard_errors": {}, "definitions": {"valence_offset_eV": "The film's valence edge less the substrate's.", "conduction_offset_eV": "The film's conduction edge less the substrate's.", "work_of_separation_J_per_m2": "The energy to part the interface into two relaxed slabs, with the film still strained.", "shortest_distance_across_A": "The shortest distance between an atom of the substrate and one of the film.", "interface_dipole_eV": "How far joining raises the film's levels against the substrate's, from where a common vacuum level puts them."}, "search": ["the learned potential PET-MAD, with D3's dispersion, relaxed 32 placings, and has a work of separation of 0.58 J/m² for this one", "SbI₃ ends, before relaxing and in one cell of its face, in I₃, Sb₂ at 1.8 Å", "BaMg₂As₂ ends, before relaxing and in one cell of its face, in Mg, As at 0.8 Å, Ba at 2.9 Å"], "other_endings": [], "bonding": "shortest distance across 3.00 Å (Mg–I, the film's atom first); contacts within 1.17 times their covalent radii and 0.7 Å of both atoms' shortest: Mg–I 6.3 per nm² at 3.00–3.01 Å", "structure": {"cell_A": [[7.431, 0.0, 0.0], [-3.716, 6.436, 0.0], [0.0, 0.0, 56.0]], "symbols": "I I I Sb Sb I I I I I I Sb Sb I I I I I I Sb Sb I I I Mg As Ba As Mg Mg As Ba As Mg Mg As Ba As Mg Mg As Ba As Mg Mg As Ba As Mg Mg As Ba As Mg Mg As Ba As Mg Mg As Ba As Mg Mg As Ba As Mg", "substrate_atoms": 24, "positions_from_the_learned_potential_A": [[1.22, 2.16, 7.07], [-2.45, 4.31, 7.07], [1.24, 6.41, 7.07], [0.0, 4.29, 8.81], [0.01, 0.0, 8.85], [-1.21, 2.13, 10.6], [-1.26, 6.42, 10.6], [2.48, 4.32, 10.6], [4.92, 0.02, 13.94], [1.28, 2.16, 13.94], [4.95, 4.25, 13.94], [3.72, 2.15, 15.68], [-0.0, 4.29, 15.74], [-1.2, 6.41, 17.48], [2.44, 4.27, 17.48], [-1.24, 2.19, 17.48], [4.89, 4.29, 20.77], [4.99, 0.03, 20.78], [1.25, 2.07, 20.77], [3.71, 6.43, 22.5], [3.71, 2.13, 22.5], [2.36, 4.27, 24.27], [-1.2, 2.24, 24.27], [-1.17, 6.33, 24.27], [-0.01, 4.26, 48.93], [-1.25, 6.4, 48.26], [1.24, 6.41, 46.02], [-0.0, 4.26, 43.85], [-1.24, 6.41, 43.02], [-0.01, 4.26, 41.13], [-1.24, 6.41, 40.3], [1.23, 6.41, 38.12], [-0.0, 4.26, 35.94], [-1.24, 6.41, 35.11], [-0.01, 4.26, 33.21], [-1.24, 6.41, 32.38], [1.23, 6.4, 30.15], [-0.01, 4.26, 28.01], [-1.26, 6.42, 27.23], [3.71, 6.4, 48.93], [6.18, 2.11, 48.26], [1.24, 2.12, 46.02], [3.71, 6.41, 43.85], [6.19, 2.12, 43.02], [3.71, 6.41, 41.13], [6.19, 2.12, 40.3], [1.23, 2.12, 38.12], [3.71, 6.41, 35.94], [6.19, 2.12, 35.11], [3.71, 6.41, 33.21], [6.19, 2.12, 32.38], [1.23, 2.12, 30.15], [3.71, 6.41, 28.05], [6.17, 2.1, 27.23], [3.71, 2.11, 48.93], [2.47, 4.26, 48.26], [4.95, 4.26, 46.02], [3.71, 2.12, 43.85], [2.47, 4.26, 43.02], [3.71, 2.12, 41.13], [2.47, 4.26, 40.3], [4.95, 4.26, 38.12], [3.71, 2.12, 35.94], [2.47, 4.26, 35.11], [3.71, 2.12, 33.21], [2.47, 4.26, 32.38], [4.96, 4.26, 30.15], [3.71, 2.12, 28.06], [2.49, 4.26, 27.23]], "relaxed_positions_A": [[1.22, 2.16, 7.07], [-2.45, 4.31, 7.07], [1.24, 6.41, 7.07], [0.0, 4.29, 8.81], [0.01, 0.0, 8.85], [-1.21, 2.13, 10.6], [-1.26, 6.42, 10.6], [2.48, 4.32, 10.6], [4.92, 0.02, 13.94], [1.28, 2.16, 13.94], [4.95, 4.25, 13.94], [3.72, 2.15, 15.68], [0.0, 4.29, 15.74], [-1.2, 6.41, 17.48], [2.44, 4.27, 17.48], [-1.24, 2.19, 17.48], [4.91, 4.32, 20.77], [4.99, 0.03, 20.77], [1.26, 2.11, 20.78], [3.71, 6.42, 22.53], [3.71, 2.13, 22.56], [2.36, 4.24, 24.28], [-1.21, 2.22, 24.29], [-1.19, 6.32, 24.29], [-0.01, 4.26, 48.95], [-1.25, 6.4, 48.28], [1.23, 6.4, 46.04], [-0.01, 4.26, 43.87], [-1.25, 6.4, 43.04], [-0.01, 4.26, 41.15], [-1.25, 6.41, 40.32], [1.23, 6.41, 38.14], [-0.01, 4.26, 35.96], [-1.25, 6.4, 35.13], [-0.01, 4.26, 33.23], [-1.25, 6.41, 32.4], [1.22, 6.4, 30.2], [-0.01, 4.26, 27.94], [-1.27, 6.43, 27.29], [3.7, 6.4, 48.95], [6.18, 2.11, 48.28], [1.23, 2.11, 46.04], [3.71, 6.41, 43.87], [6.18, 2.11, 43.04], [3.71, 6.41, 41.15], [6.18, 2.12, 40.32], [1.23, 2.12, 38.14], [3.71, 6.41, 35.96], [6.18, 2.11, 35.13], [3.71, 6.41, 33.23], [6.18, 2.12, 32.4], [1.22, 2.12, 30.2], [3.71, 6.41, 28.06], [6.16, 2.08, 27.29], [3.7, 2.11, 48.95], [2.46, 4.26, 48.28], [4.95, 4.26, 46.04], [3.71, 2.11, 43.87], [2.47, 4.26, 43.04], [3.71, 2.12, 41.15], [2.47, 4.26, 40.32], [4.95, 4.26, 38.14], [3.71, 2.11, 35.96], [2.47, 4.26, 35.13], [3.71, 2.12, 33.23], [2.47, 4.26, 32.4], [4.96, 4.26, 30.2], [3.71, 2.12, 28.06], [2.5, 4.26, 27.29]], "largest_force_eV_per_A": 0.041}, "run_times": ["structure search with the learned potential PET-MAD and D3 (69 atoms): 82 s on 16 vCPUs (Intel Xeon).", "r²SCAN+rVV10 potentials and edges of a bulk crystal in our DFT code, 2 runs (5 to 8 atoms): 4 to 7 s each on 16 vCPUs (AMD EPYC).", "HSE06 band edges of a bulk crystal in our DFT code, 2 runs (5 to 8 atoms): 6 to 41 s each on 16 vCPUs (AMD EPYC, Intel Xeon).", "r²SCAN+rVV10 relaxation of a slab in our DFT code, 3 runs (24 to 69 atoms): 50 to 915 s each on 16 vCPUs (Intel Xeon).", "r²SCAN+rVV10 single point of a slab in our DFT code, 3 runs (24 to 69 atoms): 29 to 289 s each on 16 vCPUs (Intel Xeon)."]}